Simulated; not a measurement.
{"property": "cleavage with guests", "host": "Ir", "host_structure": "fcc", "plane": "(1 1 1)", "guest": "Zn on Ir sites", "coverage": "3.91 per nm², which is 1 in 4 of the plane's own cells", "series": ["The cleavage of fcc Ir on (1 1 1), with guests on Ir sites, 1 in 4 cells", "The cleavage of fcc Ir on (1 1 1), with Zn on Ir sites"], "definition": "The guests lie in an ordered sheet at the cut. The work of separation is the energy to part the crystal at a cut, per unit area, and so is the sum of the two new faces' energies. The rigid one moves the two sides apart with no atom relaxed, and the traction is its slope with the opening. The relaxed work's change for each guest is the guest's energy on the new face less that in the crystal, which is the segregation energy in Rice and Wang's theory of embrittlement. A negative one weakens the crystal. The number of guests is fixed, as in a fast fracture, and every cell is neutral. The relaxed work takes them from their lowest form in the crystal to their lowest on a face, and the rigid one parts the crystal as it has relaxed around them. The rigid values are those of one cut. The cut one layer further along, or one that leaves the guests on the other half, can be weaker. Other defects of the same atoms in the crystal, such as an interstitial guest beside a vacancy, weren't searched, and may be lower. The z axis is the plane's normal, so a slab's upper face is (1 1 1).", "method": "r²SCAN in VASP 6.6.1 (a patched build), on 28 sites that are 15.5 Å thick, in a cell of 5.44 × 5.44 Å at 60°, with about 12.5 Å of vacuum once they're apart. The learned potential PET-MAD ranked the plane's cuts, of which r²SCAN's lowest was taken, and searched the clean faces for a reconstruction in this cell. It then relaxed the guest from the faces' outermost Ir sites, and from each sort of Ir site in the crystal, in 22 relaxations. r²SCAN relaxed the lowest forms, and every value and structure here is DFT's. In the crystal the plane's lattice and the cell's lean were held, and its height relaxed on the coarser mesh, so the traction at no opening isn't quite zero. The guest was given no moment of its own in its relaxations. In the guest's relaxations, the host's own atoms were given moments only on a face whose clean form has some. Proposed forms in which a layer peels off, or a whole dense plane of a clean face slides onto other sites, were left out, since in a metastable crystal they begin another phase. The slab's middle, with 4 of its atoms, was held as in the crystal. The rest was relaxed on 25 k-points, and the energy is on 75 k-points, with Methfessel–Paxton smearing of 0.16 eV and, where its faces differ, a dipole correction. A relaxation had that only if the slab has a gap and its two vacuum levels differ by over 1 eV. The closed cell has the same points in the plane, and its cut was opened by lengthening its third vector, with fewer points along that as it opens, which can move the curve's tail by up to 3% of the work. All values are from plane waves to 600 eV and the PAW datasets Ir_sv_GW and Zn_GW. Stresses were corrected for the basis's Pulay stress. Moments, parallel on each face, were tried on any d elements among the atoms that lose bonds. A magnetic state is given if it's over 4 meV lower, so where moments are just setting in, a traction can be too high by a few per cent of the peak. PBEsol, RPBE and r²SCAN+rVV10 repeated the key energies, and the traction at r²SCAN's peak, as single points on its structures, strained to their own lattices, but for r²SCAN+rVV10, which is on r²SCAN's. The other functionals had the starting moments of r²SCAN's magnetic states, and tried no others. Bader's charges are from critic2. Neighbours are listed out to 3.32 Å, or to 1.22 times the nearest one's distance if that is more, and gaps are those on the k-mesh. There is no spin–orbit coupling, zero-point motion or temperature.", "known_errors": "On the cases calculated so far, the main method missed its check against published measurements, most of them taken from abstracts or at second hand: against solutes' measured enthalpies of segregation to elements' surfaces, the sign was right in 63 of 69. The size was off by 85% (0.33 eV) at the median of 30, and typically 1.7 times the measured one, and the order was right in 87% of the pairs whose measurements differ by over 30%. In a few tests, a finer k-mesh, a thicker slab or single points in a second code, our DFT code, moved a guest's change in the relaxed work by about 0.01 eV, or under 1% of its cell's work. A harder search of 9 random cases moved none by over 0.01 eV. Those forms are included, but a face, or a guest on a site, may have a lower one too. The changes in the rigid work and the traction depend far more on the guest's form, and on how it lies to the cut: with N in AlN, two equally low forms give the first as 0.0 and −1.0 eV. ", "change_in_the_relaxed_work_eV_per_guest": {"r2SCAN": -0.26, "PBEsol": -0.34, "RPBE": -0.33, "r2SCAN+rVV10": -0.32}, "agreement_on_that_change": "The methods agree on the sign. They span 0.08 eV, or 26% of their mean size.", "change_in_the_relaxed_work_percent": {"r2SCAN": -3.2, "PBEsol": -4.1, "RPBE": -4.9, "r2SCAN+rVV10": -3.4}, "change_in_the_rigid_work_eV_per_guest": {"r2SCAN": -0.17, "PBEsol": -0.25, "RPBE": -0.22, "r2SCAN+rVV10": -0.24}, "change_in_the_peak_traction_percent": {"r2SCAN": -5.6, "PBEsol": -6.6, "RPBE": -7.1, "r2SCAN+rVV10": -5.6}, "agreement_on_the_traction's_change": "The methods agree on the sign. They span 1.5 percentage points, or 24% of their mean size.", "relaxed_work_of_separation_J_per_m2": {"with_guests": {"r2SCAN": 4.88, "PBEsol": 5.11, "RPBE": 3.95, "r2SCAN+rVV10": 5.7}, "clean": {"r2SCAN": 5.04, "PBEsol": 5.33, "RPBE": 4.15, "r2SCAN+rVV10": 5.9}}, "peak_traction_GPa": {"with_guests": {"r2SCAN": 40.1, "PBEsol": 41.8, "RPBE": 34.6, "r2SCAN+rVV10": 42.6}, "clean": {"r2SCAN": 42.5, "PBEsol": 44.7, "RPBE": 37.3, "r2SCAN+rVV10": 45.1}}, "cut": {"bonds_broken_in_the_cell": "12 Ir–Ir of 2.72 Å", "outermost_atoms": "4 Ir on both faces", "gap_between_its_atomic_planes_ang": 2.22}, "perfect_crystal_r2SCAN": {"space_group": "Fm-3m (225)", "conventional_cell_to_which_the_indices_refer": {"a_ang": 3.843}, "atoms": [{"element": "Ir", "neighbours_ang": "12 Ir at 2.718", "bader_charge_e": 0.0}]}, "guest_in_the_crystal_r2SCAN": {"distance_from_the_cut's_middle_ang": 1.11, "neighbours_ang": "12 Ir at 2.721", "bader_charge_e": 0.76, "expansion_along_the_normal_ang": 0.01, "starts_on_the_coarser_mesh": [{"start": "one of the search's", "ended": "as the one given"}], "structure": {"cell_ang": [[5.435, 0.0, 0.0], [2.718, 4.707, 0.0], [-2.718, -1.569, 15.539]], "atoms_ang": ["Ir 1.359 0.785 1.080", "Ir 2.719 1.570 3.324", "Ir 4.077 2.354 5.545", "Ir 5.436 3.139 7.774", "Ir 6.794 3.923 9.978", "Ir 8.145 4.703 12.210", "Ir 2.710 3.143 1.109", "Ir 4.077 3.921 3.324", "Ir 5.436 4.707 5.546", "Ir 6.794 5.491 7.774", "Ir 8.154 6.276 9.995", "Ir 9.512 7.070 12.210", "Ir 10.871 7.845 14.429", "Ir 4.077 0.775 1.109", "Ir 5.434 1.570 3.324", "Ir 6.794 2.355 5.546", "Ir 8.152 3.139 7.774", "Ir 9.512 3.924 9.995", "Ir 10.879 4.703 12.210", "Ir 12.230 5.492 14.429", "Ir 5.444 3.143 1.109", "Ir 6.794 3.923 3.341", "Ir 8.152 4.707 5.546", "Ir 9.512 5.492 7.775", "Ir 10.870 6.276 9.995", "Ir 12.230 7.061 12.239", "Ir 13.589 7.845 14.429", "Zn 9.512 5.492 14.429"]}}, "guest_on_a_face_r2SCAN": {"face": "upper", "height_over_the_host's_outermost_atom_ang": 0.28, "neighbours_ang": "6 Ir at 2.732, 3 Ir at 2.886", "bader_charge_e": 0.63, "work_function_eV": {"upper_face": 5.28, "lower_face": 5.53}, "starts_on_the_coarser_mesh": [{"start": "one of the search's", "ended": "as the one given"}], "structure": {"cell_ang": [[5.435, 0.0, 0.0], [2.718, 4.707, 0.0], [0.0, 0.0, 25.8]], "atoms_ang": ["Ir 1.359 0.784 6.299", "Ir 2.719 1.569 8.461", "Ir 4.077 2.353 10.679", "Ir 5.436 3.138 12.907", "Ir 6.795 3.922 15.108", "Ir 8.163 4.713 17.346", "Ir 2.717 3.138 6.302", "Ir 4.077 3.921 8.461", "Ir 5.435 4.707 10.675", "Ir 6.795 5.491 12.907", "Ir 8.154 6.276 15.135", "Ir 9.512 7.049 17.346", "Ir 10.874 7.844 19.496", "Ir 4.077 0.783 6.302", "Ir 5.435 1.569 8.461", "Ir 6.795 2.352 10.675", "Ir 8.153 3.138 12.907", "Ir 9.512 3.923 15.135", "Ir 10.861 4.713 17.346", "Ir 12.230 5.494 19.496", "Ir 5.436 3.138 6.302", "Ir 6.795 3.922 8.468", "Ir 8.154 4.707 10.675", "Ir 9.512 5.491 12.907", "Ir 10.871 6.276 15.135", "Ir 12.230 7.061 17.365", "Ir 13.586 7.844 19.496", "Zn 9.512 5.491 19.775"]}}, "clean_slab_r2SCAN": {"work_function_eV": 5.52, "largest_move_from_the_crystal's_sites_ang": 0.06}, "rigid_opening_with_guests_r2SCAN": {"columns": ["opening_ang", "energy_J_per_m2", "traction_GPa"], "rows": ["0 | 0.0 | 0.17", "0.25 | 0.521 | 34.5", "0.45 | 1.288 | 40.1", "0.65 | 2.071 | 37.3", "0.9 | 2.91 | 29.7", "1.4 | 4.011 | 15.3", "2.2 | 4.721 | 4.54", "apart | 5.009 | –"]}, "rigid_opening_clean_r2SCAN": {"columns": ["opening_ang", "energy_J_per_m2", "traction_GPa"], "rows": ["0 | 0.0 | 0.13", "0.25 | 0.559 | 36.9", "0.45 | 1.374 | 42.5", "0.65 | 2.193 | 38.8", "0.9 | 3.059 | 30.3", "1.4 | 4.162 | 15.0", "2.2 | 4.844 | 4.21", "apart | 5.117 | –"]}, "run_times": ["r²SCAN relaxation of the crystal, in VASP (1 atoms): 229 s on 16 vCPUs (AMD EPYC).", "a search of cuts and their faces on the learned potential PET-MAD (7 atoms): 72 s on 16 vCPUs (Intel Xeon).", "r²SCAN relaxation of a slab, in VASP (7 atoms): 129 s on 16 vCPUs (AMD EPYC).", "r²SCAN trial of moments, in VASP (7 atoms): 237 s on 16 vCPUs (Intel Xeon).", "r²SCAN relaxation of a slab, from a shake, in VASP (7 atoms): 463 s on 16 vCPUs (Intel Xeon).", "a search of faces in a wider cell on the learned potential PET-MAD (28 atoms): 228 s on 16 vCPUs (AMD EPYC).", "r²SCAN relaxation of a slab, in VASP, 2 runs (28 atoms): 318 to 976 s each on 32 vCPUs (AMD EPYC).", "r²SCAN trial of moments, in VASP (28 atoms): 802 s on 32 vCPUs (AMD EPYC).", "r²SCAN relaxation of a slab, from a shake, in VASP (28 atoms): 2,228 s on 32 vCPUs (AMD EPYC).", "a search of a guest's sites on the learned potential PET-MAD (28 atoms): 54 s on 16 vCPUs (Intel Xeon).", "r²SCAN single point of the closed cell, in VASP, 3 runs (28 atoms): 291 to 655 s each on 32 vCPUs (AMD EPYC).", "r²SCAN single point of a slab, in VASP, 4 runs (28 atoms): 867 to 2,831 s each on 32 vCPUs (AMD EPYC, Intel Xeon).", "r²SCAN single point of a partly opened cut, in VASP, 12 runs (28 atoms): 610 to 1,535 s each on 32 vCPUs (AMD EPYC, Intel Xeon).", "PBEsol relaxation of the crystal, in VASP (1 atoms): 30 s on 16 vCPUs (AMD EPYC).", "PBEsol single point of the closed cell, in VASP, 2 runs (28 atoms): 295 to 331 s each on 32 vCPUs (AMD EPYC, Intel Xeon).", "PBEsol single point of a slab, in VASP, 4 runs (28 atoms): 320 to 1,134 s each on 32 vCPUs (AMD EPYC, Intel Xeon).", "PBEsol single point of a partly opened cut, in VASP, 2 runs (28 atoms): 283 to 806 s each on 32 vCPUs (Intel Xeon).", "RPBE relaxation of the crystal, in VASP (1 atoms): 33 s on 16 vCPUs (AMD EPYC).", "RPBE single point of the closed cell, in VASP, 2 runs (28 atoms): 279 to 447 s each on 32 vCPUs (AMD EPYC).", "RPBE single point of a slab, in VASP, 4 runs (28 atoms): 313 to 973 s each on 32 vCPUs (AMD EPYC, Intel Xeon).", "RPBE single point of a partly opened cut, in VASP, 2 runs (28 atoms): 412 to 596 s each on 32 vCPUs (AMD EPYC).", "r²SCAN+rVV10 single point of the closed cell, in VASP, 2 runs (28 atoms): 389 to 825 s each on 32 vCPUs (AMD EPYC, Intel Xeon).", "r²SCAN+rVV10 single point of a slab, in VASP, 4 runs (28 atoms): 898 to 1,377 s each on 32 vCPUs (AMD EPYC, Intel Xeon).", "r²SCAN+rVV10 single point of a partly opened cut, in VASP, 2 runs (28 atoms): 918 to 936 s each on 32 vCPUs (AMD EPYC, Intel Xeon).", "r²SCAN relaxation of the crystal with its guest, in VASP (28 atoms): 596 s on 32 vCPUs (Intel Xeon)."]}